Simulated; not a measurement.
{"material": "F-43m GaAs(110) on Fd-3m Si(110)", "family": "junctions of semiconductors and insulators", "design": {"substrate": "Si", "film": "GaAs", "fit": 1}, "method": "One abrupt interface between two stoichiometric slabs in vacuum, at 0 K, with the film strained to the substrate. Indices are on the axes of each space group's standard setting. Each crystal was relaxed beforehand in r²SCAN+rVV10 in VASP. The learned potential PET-MAD ranked its faces and endings, and with D3 chose the arrangement, and but for magnetic metals and some other magnets set the film's thinning and inner displacements and each slab's far face, which DFT holds as they are. r²SCAN+rVV10 in our DFT code (PAW, 480 eV, dipole correction) relaxed up to 6 Å on each side of the interface, and the same atoms of each slab alone, for up to three pairs of endings. The values are those of the pair with the highest work of separation less the cost of its two cuts, which is the potential's less what the bare slabs gain in DFT. Band edges are those of the unstrained bulk crystals in HSE06, plus any spin–orbit shift from r²SCAN in VASP, lined up by the atoms' potentials in each slab's middle, and followed to the interface along any field there.", "check_against_measurements": {"summary": "The valence offsets were compared with published measurements on 103 pairs, whatever face was measured, and the conduction offsets on 40, many of them derived from measured gaps. They were 0.91 and 0.93 eV off (root mean square). Half of the valence offsets were within 0.38 eV, but 19 missed by over 1 eV, and the worst by 3.9 eV. Sorted afterwards, those with a face that is said to be made neutral by a partly filled plane, or with a warning of a field, did no better than predicting no change, and those with a gap of over 6 eV were about 1.2 eV off. The work and the dipole are unchecked. About a fifth of the library was added after this comparison: most of its magnets, ordered alloys and semimetals, every crystal of over 24 atoms, and those with Pr, Nd or a noble gas.", "properties": {"valence offset": {"bar": "missed, with a mean error in a change of 0.92 eV, against a bar of 0.35 and 1.76 for predicting no change", "least_change_taken_as_resolved": "0.95 eV"}, "conduction offset": {"bar": "missed, with a mean error in a change of 0.70 eV, against a bar of 0.35 and 1.42 for predicting no change", "least_change_taken_as_resolved": "0.95 eV"}}}, "known_limit": "Our DFT code often warns that a k-mesh, which is shifted off Γ, lacks the crystal's symmetry. For 107 bulk crystals with that warning, the HSE06 gaps were within 0.1 eV of VASP's. Its effect on the slabs is untested.", "warnings": ["Nothing tests how far the two crystals would react in time, or whether this interface could be grown. Other faces, endings or oxygen contents can give very different values."], "caution": "Some of these results are doubtful; see the notes after them.", "substrate": {"formula": "Si", "space_group": "Fd-3m", "lattice_lengths_A": [5.431, 5.431, 5.431], "face": "(110)", "cells_in_the_ending": 1, "outer_planes_before_relaxing": "Si₂, Si₂ at 1.9 Å", "hse06_gap_eV": 1.12, "r2scan_rvv10_gap_without_spin_orbit_coupling_eV": 0.72, "spin_orbit_coupling_included": false, "bare_ionisation_energy_eV": 5.51, "bare_electron_affinity_eV": 4.39}, "film": {"formula": "GaAs", "space_group": "F-43m", "lattice_lengths_A": [5.65, 5.65, 5.65], "face": "(110)", "cells_in_the_ending": 1, "outer_planes_before_relaxing": "GaAs, GaAs at 2.0 Å", "on_the_relaxed_bare_face": "each element's outermost atom lies at a depth of 0.0 Å for As and 0.7 Å for Ga", "note": "The lattice lengths are the unstrained crystal's, and the bare levels the strained film's.", "hse06_gap_eV": 1.31, "r2scan_rvv10_gap_without_spin_orbit_coupling_eV": 1.02, "spin_orbit_coupling_included": true, "bare_ionisation_energy_eV": 5.08, "bare_electron_affinity_eV": 3.78}, "fit": "1 cell of GaAs(110) on 1 of Si(110), with [1-10] along [1-10], in 20.9 Å² and 50 atoms; the film is strained by −3.9% and −3.9% in the plane and +2.5% along its normal", "values": {"valence_offset_eV": 0.17, "conduction_offset_eV": 0.36, "work_of_separation_J_per_m2": 2.58, "shortest_distance_across_A": 2.36, "interface_dipole_eV": -0.26, "alignment": "staggered (type II), with the lower conduction edge in Si and the higher valence edge in GaAs"}, "standard_errors": {}, "definitions": {"valence_offset_eV": "The film's valence edge less the substrate's.", "conduction_offset_eV": "The film's conduction edge less the substrate's.", "work_of_separation_J_per_m2": "The energy to part the interface into two relaxed slabs, with the film still strained.", "shortest_distance_across_A": "The shortest distance between an atom of the substrate and one of the film.", "interface_dipole_eV": "How far joining raises the film's levels against the substrate's, from where a common vacuum level puts them."}, "search": ["the learned potential PET-MAD, with D3's dispersion, relaxed 32 placings, and has a work of separation of 2.62 J/m² for this one", "Si ends, before relaxing and in one cell of its face, in Si₂, Si₂ at 1.9 Å", "GaAs ends, before relaxing and in one cell of its face, in GaAs, GaAs at 2.0 Å", "the far face of Si, away from the interface, is capped with hydrogen, which the count of atoms includes"], "other_endings": [], "bonding": "shortest distance across 2.36 Å (As–Si, the film's atom first); contacts within 1.17 times their covalent radii and 0.7 Å of both atoms' shortest: As–Si 4.8 per nm² at 2.36 Å, Ga–Si 4.8 per nm² at 2.38 Å", "structure": {"cell_A": [[3.84, 0.0, 0.0], [0.0, 5.431, 0.0], [0.0, 0.0, 60.48]], "symbols": "Si Si Si Si Si Si Si Si Si Si Si Si Si Si Si Si Si Si Si Si Si Si Si Si H H Ga As Ga As Ga As Ga As Ga As Ga As Ga As Ga As Ga As Ga As Ga As Ga As", "substrate_atoms": 26, "positions_from_the_learned_potential_A": [[0.01, 1.35, 7.94], [1.93, 0.02, 7.93], [1.93, 4.08, 9.83], [0.01, 2.72, 9.83], [0.0, 1.36, 11.75], [1.92, 0.0, 11.75], [1.92, 4.07, 13.66], [0.0, 2.72, 13.66], [0.0, 1.36, 15.58], [1.92, 0.0, 15.58], [1.92, 4.07, 17.5], [0.0, 2.72, 17.5], [0.0, 1.36, 19.42], [1.92, 0.0, 19.42], [1.92, 4.07, 21.34], [0.0, 2.72, 21.34], [0.0, 1.36, 23.26], [1.92, 0.0, 23.26], [1.92, 4.07, 25.17], [3.84, 2.71, 25.18], [3.83, 1.34, 27.1], [1.91, 5.43, 27.08], [1.91, 4.09, 29.0], [3.83, 2.76, 28.98], [0.01, 2.22, 6.72], [1.93, 4.58, 6.72], [3.82, 3.28, 53.06], [1.9, 4.49, 53.76], [1.91, 0.13, 51.53], [3.83, 1.56, 51.39], [3.83, 2.88, 49.36], [1.91, 4.3, 49.41], [1.91, 0.14, 47.34], [3.83, 1.55, 47.34], [3.83, 2.86, 45.29], [1.91, 4.27, 45.29], [1.91, 0.14, 43.24], [3.83, 1.55, 43.24], [3.83, 2.86, 41.2], [1.91, 4.27, 41.2], [1.91, 0.14, 39.15], [3.83, 1.55, 39.15], [3.83, 2.86, 37.1], [1.91, 4.27, 37.1], [1.91, 0.15, 35.07], [3.83, 1.56, 35.06], [3.83, 2.87, 33.02], [1.91, 4.28, 33.02], [1.91, 0.06, 30.92], [3.83, 1.51, 30.99]], "relaxed_positions_A": [[0.01, 1.35, 7.94], [1.93, 0.02, 7.93], [1.93, 4.08, 9.83], [0.01, 2.72, 9.83], [0.0, 1.36, 11.75], [1.92, 0.0, 11.75], [1.92, 4.07, 13.66], [0.0, 2.72, 13.66], [0.0, 1.36, 15.58], [1.92, 0.0, 15.58], [1.92, 4.07, 17.5], [0.0, 2.72, 17.5], [0.0, 1.36, 19.42], [1.92, 0.0, 19.42], [1.92, 4.07, 21.34], [0.0, 2.72, 21.34], [0.0, 1.36, 23.26], [1.92, 0.0, 23.26], [1.92, 4.07, 25.17], [3.84, 2.71, 25.18], [3.83, 1.34, 27.1], [1.91, 5.43, 27.08], [1.91, 4.09, 29.0], [3.83, 2.76, 28.98], [0.01, 2.22, 6.72], [1.93, 4.58, 6.72], [3.82, 3.28, 53.06], [1.9, 4.49, 53.76], [1.91, 0.13, 51.53], [3.83, 1.56, 51.39], [3.83, 2.88, 49.36], [1.91, 4.3, 49.41], [1.91, 0.14, 47.34], [3.83, 1.55, 47.34], [3.83, 2.86, 45.29], [1.91, 4.27, 45.29], [1.91, 0.14, 43.24], [3.83, 1.55, 43.24], [3.83, 2.86, 41.2], [1.91, 4.27, 41.2], [1.91, 0.14, 39.15], [3.83, 1.55, 39.15], [3.83, 2.86, 37.1], [1.91, 4.27, 37.1], [1.91, 0.15, 35.07], [3.83, 1.56, 35.06], [3.83, 2.87, 33.02], [1.91, 4.28, 33.02], [1.91, 0.06, 30.92], [3.83, 1.51, 30.99]], "largest_force_eV_per_A": 0.064}, "notes_on_the_results": {"warnings": ["Alone, the slab of Si has states deep in its gap, as a face that isn't fully reconstructed does. Its bare levels, the dipole and the work may therefore be far from a real surface's, and so may the line-up where the crystals hardly bond."]}, "run_times": ["structure search with the learned potential PET-MAD and D3 (50 atoms): 112 s on 16 vCPUs (AMD EPYC).", "r²SCAN+rVV10 potentials and edges of a bulk crystal in our DFT code, 2 runs (2 atoms): 5 to 9 s each on 16 vCPUs (Intel Xeon).", "HSE06 band edges of a bulk crystal in our DFT code, 2 runs (2 atoms): 6 to 11 s each on 16 vCPUs (Intel Xeon).", "r²SCAN+rVV10 relaxation of a slab in our DFT code, 3 runs (24 to 50 atoms): 26 to 39 s each on 16 vCPUs (AMD EPYC, Intel Xeon).", "r²SCAN+rVV10 single point of a slab in our DFT code, 3 runs (24 to 50 atoms): 10 to 29 s each on 16 vCPUs (AMD EPYC, Intel Xeon)."]}